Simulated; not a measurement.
{"formula": "V5Ru6Zn", "space_group": "Cmmm", "property": "Bader charges", "method": {"name": "r²SCAN, with Bader's analysis of the density", "program": "our DFT code", "known_error": "In our tests on over 100 crystals, our DFT code's and VASP's mean charges of an element differed by 0.01 e in the median, and by about 0.3 e at most, in perchlorates, where our DFT code's match a calculation with all the electrons."}, "notes": ["Sites are numbered by element in the order of the structure's list, and are given only where an element's atoms differ by 0.05 e or more.", "A Bader charge is not an oxidation state: in a salt it's usually smaller, and in an alloy it also counts how the atoms share the space.", "Our own script averages the atoms' charges, and gives any maximum of the density on a bond between two like atoms of a non-metal or metalloid to those atoms.", "Electrons between the atoms, as in an electride, count as an atom's unless the density has a maximum there.", "The remaining notes are on the crystal's structure and ground state.", "r²SCAN can give a metal moments that are too large, or that the real one lacks, and can choose the wrong order."], "values": {"mean_charges_e": {"V": 1.14, "Ru": -0.99, "Zn": 0.23}, "charges_of_unlike_sites_e": {"Ru1": -0.96, "Ru2": -1.01}, "mean_basin_volumes_Å3": {"V": 9.2, "Ru": 17.2, "Zn": 10.6}}, "structure": {"cell": {"a": 4.21, "b": 12.673, "c": 5.989}, "sites": [["V", "2a", 0, 0, 0], ["V", "4i", 0, 0.3303, 0], ["V", "4j", 0, 0.3386, 0.5], ["Ru", "4l", 0, 0.5, 0.2466], ["Ru", "8n", 0, 0.1683, 0.2524], ["Zn", "2d", 0, 0, 0.5]], "relaxed_in": "r²SCAN", "starting_structure": "a guess, made by putting other elements into another crystal's structure, and relaxing or resizing it with learned potentials"}, "ground_state": {"method": "r²SCAN", "program": "our DFT code", "energy_above_hull_meV_per_atom": 14, "magnetic_order": "ferromagnetic"}, "run_times": {"this_property": ["Our DFT code, r²SCAN single point with Bader charges (12 atoms, 576 k-points, spin-polarised): 57 s on 16 vCPUs (AMD EPYC)."]}}